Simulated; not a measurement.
{"property": "segregation of a dopant, solute or vacancy to a planar fault", "host": "TiSi2", "host_structure": "C54", "fault": "stacking fault on (0 0 1), with a shift of 1/4[1 1 0]", "guest": "Mg on a site of Ti", "series": ["Guests on sites of Ti at the stacking fault on (0 0 1), with a shift of 1/4[1 1 0] in C54 TiSi2"], "definition": "A segregation energy is that of the cell with the guest at a site, less that with it at the reference, 11.8 Å from the fault's middle. A negative one means that the fault binds the guest.", "method": "r²SCAN, with plane waves and PAW, in a fixed periodic cell of 108 sites, in which the faults lie 26 Å apart and the guest 8.2 Å from its images. The learned potential PET-MAD, which knows no charge, relaxed 15 starts, with the guest or its neighbours pushed off each site. r²SCAN relaxed every atom, from each ideal site, keeping each start's symmetry. The plane waves faded out smoothly about a cutoff of 360 eV, with Gaussian smearing of 0.2 eV, and energies are taken to zero width. It was relaxed on 3×3×1 k-points, and its energy is on 9×9×2. The DFT code's search for lower electronic states ran on each final structure, on the coarser mesh, and included magnetic ones. PBEsol and RPBE repeated the main sites as single points on r²SCAN's structures, at 330 and 330 eV. The structures were scaled by 0.996 for PBEsol and 1.011 for RPBE, which brings the pure host to that functional's own volume. There is no spin–orbit coupling, and no vibration or temperature. Neighbours are listed out to 3.07 Å, or to 1.22 times the nearest one's distance if that is more.", "known_errors": "These segregation energies haven't been checked against measurements. Wider or longer cells, or denser k-meshes, moved the energies of ten substitutional solutes in nonmagnetic elemental metals by 0.005 eV (5%) on average, and at most by 0.02. Larger cells weren't tried in compounds. A search with three times the starts and no symmetry changed one of 13 cases drawn at random, none of them an interstitial, by over 0.01 eV. That was Ni in TiN, by 0.06, which can leave its site in several directions. A metal's expansion is an estimate, corrected by the finer mesh's stress and a guessed stiffness, and can differ by 0.05 Å from its relaxed structure's.", "segregation_energy_on_the_site_nearest_the_fault's_middle_eV": {"r2SCAN": -0.159, "PBEsol": -0.169, "RPBE": -0.152}, "agreement": "The methods agree on the sign. They span 0.017, or 11% of their mean size.", "sites": [{"height_ang": 1.09, "segregation_energy_eV": {"r2SCAN": -0.159, "PBEsol": -0.169, "RPBE": -0.152}, "r2SCAN": {"without_the_guest": {"neighbours_ang": "2 Si at 2.551, 2 Si at 2.574, 2 Si at 2.710, 2 Si at 2.740, 2 Si at 2.804", "bader_charge_e": 1.25}, "neighbours_ang": "2 Si at 2.649, 2 Si at 2.655, 2 Si at 2.804, 2 Si at 2.828, 2 Si at 2.889, 2 Ti at 3.197", "move_off_the_site_ang": 0.02, "bader_charge_e": 1.62, "segregation_on_the_coarser_mesh_eV": -0.159}}, {"height_ang": 3.2, "segregation_energy_eV": {"r2SCAN": -0.13, "PBEsol": -0.131, "RPBE": -0.125}, "r2SCAN": {"without_the_guest": {"neighbours_ang": "2 Si at 2.562, 2 Si at 2.569, 2 Si at 2.720, 2 Si at 2.759, 2 Si at 2.775", "bader_charge_e": 1.25}, "neighbours_ang": "4 Si at 2.652, 2 Si at 2.807, 2 Si at 2.837, 2 Si at 2.859, 2 Ti at 3.179, 1 Ti at 3.223, 1 Ti at 3.231", "move_off_the_site_ang": 0.01, "bader_charge_e": 1.62, "segregation_on_the_coarser_mesh_eV": -0.132}}, {"height_ang": 5.37, "segregation_energy_eV": {"r2SCAN": -0.121}, "r2SCAN": {"without_the_guest": {"neighbours_ang": "2 Si at 2.537, 2 Si at 2.558, 2 Si at 2.727, 2 Si at 2.740, 2 Si at 2.786", "bader_charge_e": 1.25}, "neighbours_ang": "2 Si at 2.630, 2 Si at 2.638, 2 Si at 2.808, 2 Si at 2.824, 2 Si at 2.870, 4 Ti at 3.199", "move_off_the_site_ang": 0.03, "bader_charge_e": 1.62, "segregation_on_the_coarser_mesh_eV": -0.134}}, {"height_ang": 9.62, "segregation_energy_eV": {"r2SCAN": -0.013}, "r2SCAN": {"without_the_guest": {"neighbours_ang": "4 Si at 2.545, 4 Si at 2.739, 2 Si at 2.775", "bader_charge_e": 1.25}, "neighbours_ang": "4 Si at 2.626, 4 Si at 2.812, 2 Si at 2.856, 3 Ti at 3.194, 1 Ti at 3.196", "move_off_the_site_ang": 0.0, "bader_charge_e": 1.63, "segregation_on_the_coarser_mesh_eV": -0.004}}, {"height_ang": 11.75, "role": "the reference", "stands_at_eV": 0.0, "r2SCAN": {"without_the_guest": {"neighbours_ang": "4 Si at 2.546, 4 Si at 2.738, 2 Si at 2.777", "bader_charge_e": 1.25}, "neighbours_ang": "4 Si at 2.627, 4 Si at 2.811, 2 Si at 2.856, 2 Ti at 3.192, 2 Ti at 3.199", "move_off_the_site_ang": 0.0, "bader_charge_e": 1.63}}], "relaxation_volume_at_the_reference_from_the_cell's_pressure_r2SCAN_ang3": 5.4, "clean_fault_r2SCAN": {"energy_mJ_per_m2": 186, "expansion_along_the_normal_ang": 0.08, "volume_for_each_site_ang3": 14.01}, "perfect_crystal_r2SCAN": {"space_group": "Fddd (70)", "unstrained_cell_to_which_the_indices_refer": {"a_ang": 8.228, "b_ang": 4.778, "c_ang": 8.523, "alpha": 90.0, "beta": 90.0, "gamma": 90.0}, "bulk_modulus_at_fixed_shape_and_sites_GPa": 151}, "structures_r2SCAN": {"about": "The atoms are those nearest the guest, in Å from it, with z along the fault's normal.", "cell_ang": [[7.115, 4.132, 0.0], [-7.157, 4.132, 0.0], [-1.179, -2.066, 25.653]], "at_a_height_of_1.09_ang": ["Mg 0.000 0.000 0.000", "Si 1.274 -0.679 2.219", "Si -1.274 0.685 2.219", "Si -1.184 -0.776 -2.246", "Si 1.189 0.773 -2.245", "Si 2.428 -1.402 -0.027", "Si -2.428 1.404 -0.025", "Si 2.459 1.393 0.008", "Si -2.462 -1.393 0.007", "Si -0.044 2.888 0.000", "Si 0.044 -2.890 0.002", "Ti 1.184 2.054 2.146", "Ti -1.186 -2.054 2.145", "Ti -1.187 2.060 -2.192", "Ti 1.194 -2.066 -2.192", "Si 1.198 3.388 -2.150", "Si 3.532 0.695 2.145", "Si -3.533 -0.690 2.146", "Si 1.171 -3.430 2.153", "Si -3.601 0.721 -2.171", "Si 3.608 -0.725 -2.171", "Si -1.138 -0.671 4.311", "Si 1.140 0.671 4.313", "Si 0.023 1.373 -4.341", "Si -0.015 -1.381 -4.340", "Ti 3.577 -2.066 2.137", "Ti 3.561 2.062 -2.183"], "at_the_reference": ["Mg 0.000 0.000 0.000", "Si 0.037 1.423 2.206", "Si -1.257 0.673 -2.206", "Si -0.042 -1.423 2.207", "Si 1.258 -0.671 -2.206", "Si 2.422 -1.427 0.026", "Si 0.039 -2.811 -0.021", "Si -0.041 2.812 -0.020", "Si -2.423 1.427 0.027", "Si -2.469 -1.432 0.002", "Si 2.470 1.433 0.002", "Ti -1.179 -2.051 -2.141", "Ti 1.182 2.055 -2.141", "Ti 2.369 0.008 2.149", "Ti -2.370 -0.007 2.149", "Si -3.525 -0.665 -2.127", "Si -2.326 -2.731 2.129", "Si 3.525 0.667 -2.128", "Si 2.419 -2.754 2.148", "Si -1.193 3.466 -2.147", "Si -1.150 -0.669 -4.289", "Si 1.150 0.675 -4.288", "Si 1.152 0.667 4.294", "Si -1.157 -0.672 4.295", "Ti -3.577 2.069 -2.125", "Ti 0.020 -4.131 2.133"]}, "run_times": ["r²SCAN relaxation of the perfect crystal, in the DFT code (6 atoms): 77 s on 8 vCPUs (AMD EPYC).", "a search of a boundary's structures on the learned potential PET-MAD (36 atoms): 45 s on 16 vCPUs (AMD EPYC).", "r²SCAN relaxation of a fault, with single points of it and of the perfect crystal, in the DFT code (36 atoms): 435 s on 16 vCPUs (AMD EPYC).", "a search of a guest's sites and forms on the learned potential PET-MAD (108 atoms): 51 s on 16 vCPUs (AMD EPYC).", "r²SCAN runs of the wide cell without a guest, in the DFT code, 2 runs (108 atoms): 273 to 358 s each on 16 vCPUs (AMD EPYC, Intel Xeon).", "r²SCAN relaxation and single point of a guest at one site, in the DFT code, 5 runs (108 atoms): 454 to 1,156 s each on 16 vCPUs (AMD EPYC, Intel Xeon).", "PBEsol search for the perfect crystal's volume, in the DFT code (6 atoms): 32 s on 8 vCPUs (AMD EPYC).", "PBEsol single points on r²SCAN's structures, in the DFT code, 3 runs (108 atoms): 264 to 617 s each on 16 vCPUs (AMD EPYC, Intel Xeon Platinum 8375C).", "RPBE search for the perfect crystal's volume, in the DFT code (6 atoms): 28 s on 8 vCPUs (AMD EPYC).", "RPBE single points on r²SCAN's structures, in the DFT code, 3 runs (108 atoms): 353 to 371 s each on 16 vCPUs (Intel Xeon, Intel Xeon 6975P-C)."]}